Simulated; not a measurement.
{"film": "amorphous In–Ga–Zn oxide (In:Ga:Zn = 4:2:3)", "defect": "an added N₂ molecule", "series": "N₂ molecules in amorphous In–Ga–Zn oxide (In:Ga:Zn = 4:2:3), from site to site", "method": "Plane-wave PAW DFT in our DFT code, at the one k-point (¼, ¼, ¼) and at the film's own fixed lattice. r²SCAN found the structures, with the middle of a smooth cutoff at 330 eV in the searches and then at 540 eV. HSE06, DD-PBE0 and HISS are single points at those structures, at 510 eV. DD-PBE0 has 1/ε∞ = 0.267 of exact exchange, by the film's calculated ε∞, and HISS is a double range-separated hybrid. An even number of electrons was relaxed without spin, and then tested for a lower magnetic state in r²SCAN, but not in the hybrids. \"HSE06, relaxed\" is no single point, but has each structure converged again in HSE06. At each charge DFT relaxed starting structures about the site. Where a first round of those gave a form of the wanted sort, with an even number of electrons, a learned potential proposed more. The lowest form of that sort was taken, which needn't be the lowest in the cell. Where hops were searched, it then settled, step by step, into any lower minimum that it reaches with its charge kept, either over less than 0.2 eV or, if that minimum is no hop away, by a way no higher than its lowest hop. The film wasn't annealed about it. Only whole, neutral N₂ was searched. The first starts lay within about 3.5 Å of the chosen O, and were followed wherever they relaxed to. No dispersion correction was added, which would lower a molecule's energy in the film. Its turning and rattling are treated as harmonic vibrations, which is crude in a wide void. A formation energy counts from the free molecule at rest. The edges are from a 2×2×2 mesh through Γ. Electrons that spread over more than a quarter of the atoms are the band's, and give no value. Atoms' charges and spins, lengths and harmonic wavenumbers are r²SCAN's, the last with all but the defect's own atoms held. A free energy adds the ideal gases, those atoms' modes and an O₂'s spin states, less the chosen O's three modes for each O of the film that those atoms include or replace, and no other change in the film's vibrations or edges. To see whether the glass itself had relaxed, each of r²SCAN's forms was undone and relaxed, which can miss a gain. A form one hop away wasn't, and may include one. It's the end of a hop that was recorded, and others may end lower. In, Ga and Zn count as bonded to O, F or N within 2.65, 2.35 and 2.5 Å, and to Cl within 0.35 more. Two anions are bonded within 2.1 Å, or 2.3 with Cl. A metal's count of O leaves out an added O₂. Its bond to O is broken or made if it passes that length by 0.15 Å on both sides. Coordinates are in Å from the middle of the defect's anions, or from the O that has most of a lone hole, as are a form's distances to the chosen site and to other forms. The film's change leaves out any atom that is added or taken out, with its bonds.", "film's_making": "The film is modelled by 6 cubic, periodic and stoichiometric cells of 168 atoms, with no surface and no hydrogen of their own. A learned potential cooled each from a melt, at 10 K/ps from 1,900 to 700 K, at no pressure. 2 more of this film's cells were dropped for beginning to crystallise. r²SCAN relaxed the cells to zero pressure, though a cube keeps a shear stress of about 1 GPa, and aged them: it put a vacancy (neutral, and +2) or a proton at each O, or a hydride beside each metal atom, relaxed, undid that and relaxed again, and kept any form that was over 0.04 eV lower with no O–O or metal–metal bond. A wider search can still find lower ones. A sputtered or ALD film isn't made so, and its structure may differ.", "known_errors": "At 30 sites of ten such defects in three compositions, r²SCAN's search was repeated with up to twice the starts and other random shakes. Of their 55 forms, 51 kept their energy within 0.05 eV. The other four differed by 0.3 to 0.5 eV (20 to 35% of r²SCAN's mean gap), two each way, so a search can miss a lower form. In cells four times as large, relaxed again in r²SCAN at the lower cutoff and with no new search, 55 formation energies moved by 0.13 eV, and 39 levels by 0.12 (root mean squares; both about 9% of that gap). Those of charged added O, of two holes and of two trapped electrons moved by up to 0.5. At the same structures, 16 r²SCAN levels differed in VASP by 0.04 eV, and 47 formation energies by 0.08 (root mean squares; 3 and 6% of that gap).", "lab_check": "No energy or level of this defect in an amorphous film was compared with a measurement, so those and their trends with composition are unchecked.", "cell": {"atoms": "In32 Ga16 Zn24 O96", "side_Å": 13.0, "film's_density_g/cm³": 6.04}, "site": "cell 3, site 128, an O that was chosen beside its cell's widest void", "cell's_gap_eV": {"r²SCAN": 1.14, "HSE06": 2.24, "DD-PBE0": 3.1, "HISS": 3.12, "HSE06, relaxed": 2.34}, "charges": [{"charge": "0", "starting_structures": "27", "it_is": "an N₂ molecule", "bonds": ["N–N at 1.096 Å"], "its_anions": [{"atom": "N", "its_metals_(and_how_many_O_each_has)": "none", "Bader_charge_e": -0.11}, {"atom": "N", "its_metals_(and_how_many_O_each_has)": "none", "Bader_charge_e": 0.0}], "from_the_chosen_site_Å": 2.53, "film's_change": {"furthest_move": "Zn by 0.52 Å", "move_over_0.5_Å": "1 Zn", "bonds_made": "1 Zn–O"}, "atoms_within_3.5_Å_xyz": "N -0.11 0.48 0.23; N 0.11 -0.48 -0.23; O -2.45 -0.88 0.43; Ga -2.40 0.02 -1.14; O 2.31 0.86 1.09; O -1.25 -0.46 -2.47; In 2.20 1.60 -0.97; O -0.74 0.12 2.79; O 1.76 0.28 -2.40; In 0.69 1.59 2.51; O 2.27 -2.08 -0.20; O 0.69 2.98 -0.76; Ga 0.85 -3.19 -0.11; O -0.10 -2.91 1.57; O -2.49 1.93 -1.09; O -0.75 -3.09 -1.10; In 2.79 -1.12 1.65", "its_own_atoms'_wavenumbers_cm⁻¹": [2355, 301, 246, 235, 159, 128], "formation_energy_eV": {"r²SCAN": 1.42, "HSE06": 1.83, "DD-PBE0": 1.8, "HISS": 1.77, "HSE06, relaxed": 1.83}, "to_add_for_a_free_energy_eV": {"against": "1 bar of N₂", "100 °C": 0.62}}], "note_on_the_runs": "A run of rough relaxations has up to four, with the time of all and the steps of the longest.", "run_times": ["rough r²SCAN relaxations of a search, in our DFT code, 8 runs (168 to 170 atoms): 166 to 1,600 s each on 4 vCPUs (AMD EPYC, Intel Xeon).", "relaxations with a learned potential, and not DFT (170 atoms): 8 s on one shared H100.", "r²SCAN relaxation and single point, in our DFT code, 3 runs (168 to 170 atoms): 205 to 270 s each on 8 vCPUs (AMD EPYC, Intel Xeon).", "single points in HSE06, DD-PBE0, HISS, with the search for lower states, in our DFT code (170 atoms): 57 s on one H100.", "HSE06 relaxation and single point, in our DFT code (170 atoms): 41 s on one H100.", "r²SCAN force constants by finite differences, in our DFT code, 2 runs (168 to 170 atoms): 261 to 982 s each on 8 vCPUs (Intel Xeon).", "the molecule N₂ in each method, with its modes, in our DFT code (2 atoms): 489 s on 8 vCPUs (Intel Xeon).", "rough r²SCAN relaxations of a search, in our DFT code (168 atoms): 65 s on 8 vCPUs (AMD EPYC).", "single points in HSE06, DD-PBE0, HISS, with the search for lower states, in our DFT code (168 atoms): 39 s on one H200.", "HSE06 relaxation and single point, in our DFT code (168 atoms): 22 s on one H200.", "single points in r²SCAN, HSE06, DD-PBE0, HISS, with the search for lower states, in our DFT code (168 atoms): 120 s on one H200.", "single points in HSE06, with the search for lower states, in our DFT code (168 atoms): 36 s on one H200."]}